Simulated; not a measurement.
{"formula": "Rh4Al21", "space_group": "Cmce", "property": "plasma frequency and Fermi velocity", "method": {"name": "r²SCAN", "program": "The DFT code and BoltzTraP2 26.3.1", "known_error": "In our tests on 28 metals, its plasma frequencies missed the measured ones by 13% in the median and were mostly too high, most of all in the magnets Fe and FeSn, at 1.7 and 2.6 times the measured."}, "notes": ["BoltzTraP2 interpolated the bands from 872 irreducible k-points. The sums over the Fermi surface are at 300 K, without spin–orbit coupling. The plasma frequency is Drude's, unscreened. All electrons are taken to have one mean free path λ, which isn't calculated. Correlations that make electrons heavier are left out."], "structure": {"cell": {"a": 40.429, "b": 6.372, "c": 6.383}, "sites": [["Rh", "8d", 0.0598, 0, 0], ["Rh", "8d", 0.1803, 0, 0], ["Al", "4a", 0, 0, 0], ["Al", "8d", 0.1195, 0, 0], ["Al", "8d", 0.2412, 0, 0], ["Al", "16g", 0.0344, 0.1534, 0.3465], ["Al", "16g", 0.0849, 0.1541, 0.6543], ["Al", "16g", 0.1529, 0.1525, 0.6524], ["Al", "16g", 0.2029, 0.1536, 0.3465]], "relaxed_in": "r²SCAN", "starting_structure": "a guess, made by putting other elements into another crystal's structure, and relaxing or resizing it with learned potentials"}, "values": {"plasma_frequency_eV": 2.2, "rms_fermi_velocity_1e5_m_per_s": 3.81, "resistivity_times_mean_free_path_1e-16_ohm_m2": 42.5, "lowest_plasma_frequency_eV": 1.04, "highest_plasma_frequency_eV": 2.65, "resistivity_times_mean_free_path_along_best_axis_1e-16_ohm_m2": 30.1, "resistivity_times_mean_free_path_along_worst_axis_1e-16_ohm_m2": 163}, "ground_state": {"method": "r²SCAN", "program": "dft", "energy_above_hull_meV_per_atom": 5, "magnetic_order": "none"}, "notes_on_the_results": {"notes": ["The plasma frequency is 2.65 eV along c, 2.53 along b and 1.04 along a, with a root mean square of 2.20. On their own k-mesh, these sums have 0.21 states per eV and atom at the Fermi level.", "The resistivity times λ is 30.1 × 10⁻¹⁶ Ω m² along c, 32.0 along b and 163 along a, with a harmonic mean of 42.5."]}, "run_times": {"this_property": ["r²SCAN single point with band energies, 8 runs (50 atoms, 72 k-points): from 27 s (bands at 27 k-points) to 3.8 min (bands at 320 k-points) on 16 vCPUs, summing to 17 min.", "BoltzTraP2, band interpolation and Boltzmann transport, 4 runs (50 atoms, 12 bands): from 3 s (27 irreducible k-points) to 6 s (872 irreducible k-points) on 4 vCPUs (AMD EPYC), summing to 15 s.", "Together these used 4.6 vCPU-hours."]}}